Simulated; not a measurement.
{"formula": "BaGe6N8", "space_group": "Imm2", "property": "elastic stiffness", "method": {"name": "r²SCAN, from the stresses under strains of about 1% with the atoms relaxed, at 0 K", "program": "dft", "known_error": "In our tests of r²SCAN on semiconductors and insulators without moments, the bulk modulus was typically 6% from the measured one (167 crystals), and the shear modulus 4%, mostly too high (57)."}, "notes": ["The constants are the independent ones, in Voigt's notation, with x along a and y in the plane of a and b.", "The first three moduli are a polycrystal's, as Hill's means of Reuss's and Voigt's bounds, and they give the sound speeds and the Debye temperature. The hydrostatic bulk modulus is a single crystal's, in the limit of zero pressure. The minimum conductivity is Cahill's estimate of what vibrations alone would carry in the same solid fully disordered, at high temperature, and isn't the crystal's.", "An elastically stable crystal can still have unstable vibrations.", "The remaining notes are on the crystal's structure and ground state.", "The gap in r²SCAN is typically 20 to 30% too narrow, by our tests."], "structure": {"cell": {"a": 8.325, "b": 9.773, "c": 5.105}, "sites": [["Ba", "2a", 0, 0, 0], ["Ge", "4d", 0, 0.3748, 0.4695], ["Ge", "8e", 0.2038, 0.3406, 0.9787], ["N", "4c", 0.2018, 0, 0.5572], ["N", "4d", 0, 0.3113, 0.1279], ["N", "8e", 0.185, 0.3061, 0.622]], "relaxed_in": "r²SCAN", "starting_structure": "a guess, made by putting other elements into another crystal's structure, and relaxing or resizing it with learned potentials"}, "values": {"bulk_modulus_GPa": 131, "shear_modulus_GPa": 79.1, "young_modulus_GPa": 197, "poisson_ratio": 0.25, "elastically_stable": true, "elastic_constants_GPa": {"C11": 223, "C12": 81.4, "C13": 60.7, "C22": 250, "C23": 65.5, "C33": 293, "C44": 56.7, "C55": 101, "C66": 64.4}, "density_g_per_cm3": 5.48, "hydrostatic_bulk_modulus_GPa": 130, "bulk_modulus_bounds_GPa": [130, 131], "shear_modulus_bounds_GPa": [76.6, 81.6], "universal_anisotropy_index": 0.33, "bulk_over_shear_modulus": 1.65, "young_moduli_along_x_y_z_GPa": [190, 214, 268], "linear_compressibilities_along_x_y_z_per_TPa": [2.99, 2.44, 2.25], "longitudinal_sound_speed_km_per_s": 6.57, "transverse_sound_speed_km_per_s": 3.8, "mean_sound_speed_km_per_s": 4.22, "debye_temperature_K": 523, "minimum_lattice_thermal_conductivity_W_per_m_K": 1.4}, "ground_state": {"method": "r²SCAN", "program": "dft", "energy_above_hull_meV_per_atom": 0, "magnetic_order": "none"}, "run_times": {"this_property": ["r²SCAN relaxation in a fixed cell for the elastic constants, 7 runs (15 atoms, 96 k-points): from 17 s to 28 s (both of those: 6 steps) on 16 vCPUs (AMD EPYC), summing to 2.7 min."]}}